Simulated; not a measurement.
{"formula": "Gd3Mg2Sb3O14", "space_group": "R-3m", "property": "Bader charges", "method": {"name": "r²SCAN, with Bader's analysis of the density", "program": "our DFT code", "known_error": "In our tests on over 100 crystals, our DFT code's and VASP's mean charges of an element differed by 0.01 e in the median, and by about 0.3 e at most, in perchlorates, where our DFT code's match a calculation with all the electrons."}, "notes": ["Sites are numbered by element in the order of the structure's list, and are given only where an element's atoms differ by 0.05 e or more.", "A Bader charge is not an oxidation state: in a salt it's usually smaller, and in an alloy it also counts how the atoms share the space.", "Our own script averages the atoms' charges, and gives any maximum of the density on a bond between two like atoms of a non-metal or metalloid to those atoms.", "The values leave out spin–orbit coupling.", "The remaining notes are on the crystal's structure and ground state.", "The gap in r²SCAN is typically 20 to 30% too narrow, by our tests.", "r²SCAN can choose the wrong magnetic order, or give one to a crystal that really has none."], "caution": "The crystal's structure or ground state is in some doubt; see the notes after the results.", "structure": {"cell": {"a": 7.359, "c": 17.374}, "sites": [["Gd", "9d", 0.5, 0, 0.5], ["Mg", "3a", 0, 0, 0], ["Mg", "3b", 0, 0, 0.5], ["Sb", "9e", 0.5, 0, 0], ["O", "6c", 0, 0, 0.1152], ["O", "18h", 0.1352, 0.8648, 0.6886], ["O", "18h", 0.145, 0.855, 0.4436]], "relaxed_in": "r²SCAN", "starting_structure": "a guess, made by putting other elements into another crystal's structure, and relaxing or resizing it with learned potentials"}, "values": {"mean_charges_e": {"Gd": 2.21, "Mg": 1.77, "Sb": 3.1, "O": -1.39}, "charges_of_unlike_sites_e": {"O1": -1.47, "O2": -1.37, "O3": -1.38}, "mean_basin_volumes_Å3": {"Gd": 14.3, "Mg": 5.1, "Sb": 8.8, "O": 13.7}}, "ground_state": {"method": "r²SCAN", "program": "our DFT code", "energy_above_hull_meV_per_atom": 0, "magnetic_order": "ferrimagnetic", "kind_of_order_is_decided_in_this_method": false}, "notes_on_the_results": {"notes": ["The remaining notes are on the crystal's structure and ground state.", "The magnetic order is undecided, since the lowest states are too close to rank with confidence.", "The gap depends on the order: in r²SCAN and on the same k-points, another state, with opposed spins and no net moment, has a gap that is 0.14 eV wider."]}, "run_times": {"this_property": ["Our DFT code, r²SCAN single point with Bader charges (22 atoms, 196 k-points, spin-polarised): 96 s on 16 vCPUs (Intel Xeon)."]}}